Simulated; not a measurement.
{"reaction": "RhCl3 + SiH3N(CH3)2 → Rh(N(CH3)2)Cl2 + SiH3Cl", "what": "Exchange of ligands in the gas: Cl on Rh changes places with N(CH3)2 on the Si of SiH3N(CH3)2.", "about": "One reaction of two uncharged molecules in the gas. The first is a precursor for atomic layer or chemical vapour deposition, a fragment of one or the product of its earlier exchanges, and the other a co-reactant, etchant, by-product or radical that it may meet. Such reactions run where doses overlap, and are only analogues of those on a surface. The reaction was listed by rule, so the same pair may react faster in another way, and its molecules may never have been made. Each is taken as a monomer, though some, such as BH3 and many of Al's, dimerise. Formulas show which atoms are joined, and no multiple bonds.", "method": {"program": "PySCF 2.15.1, in Gaussian basis sets with density fitting. Elements beyond Kr have scalar-relativistic core potentials, and lighter ones no relativity.", "search": "The learned potential OrbMol-v2 searched each molecule's shapes, conformers and spins. It sought the path from random guesses with the bonds half made, and by drawing the free molecules together, and followed each saddle down on both sides. Isomers of one complex are taken to interconvert freely.", "structures": "The lowest few forms of each molecule and the lowest path's saddles were relaxed in ωB97X-D3(BJ), in def2-TZVP with def2-SVP on C and H. So were that path's intermediates, and the reactants' complex and the deepest one where the potential binds them by over 34 kJ/mol, in one whole spin. That functional also gave the harmonic vibrations (by finite differences), the dipoles, the Mayer bond orders and the Hirshfeld charges, whose free atoms are spherical, spin-restricted Hartree–Fock ones.", "energies": "Single points on those structures in def2-TZVPD, with no counterpoise correction. ωB97M-V is the main method, and each molecule has the spin that is lowest in it. Open shells are unrestricted, and so is a singlet saddle, pair's complex or molecule with a partly filled d shell, where ωB97X-D3(BJ) finds that lower. Those states were tested for stability only in that functional, from which the others start. The d⁰ molecules of Cr, Ru and Os were tested too, unless a doubt says otherwise, but are taken as open shells only where all four functionals prefer that by 8 kJ/mol or more, since exact exchange favours it. Other singlet molecules are restricted and untested. r²SCAN has no exact exchange, and usually puts barriers too low. Spin–orbit coupling is left out, but for the levels of free O, OH and halogen atoms, which are from separate first-order PBE0 runs in our DFT code.", "CCSD(T)": "On restricted Hartree–Fock orbitals with a frozen core, in def2-TZVPP, plus MP2's change on going to def2-QZVPP. It isn't extrapolated to a complete basis. Transition metals' outer s and p shells, and the d shells of Ga to Br and In to I, are correlated in these valence bases with no counterpoise correction, which overbinds their saddles and complexes (by up to 26 kJ/mol, or 39%, in a few tests in MP2).", "thermal_terms": "Ideal gases at 1 bar, of rigid rotors with unscaled harmonic vibrations, each in one conformer. The entropy of modes under about 100 cm⁻¹ is damped by Grimme's formula. All the methods share these terms.", "rates": "Transition-state theory from the free reactants over each saddle, with Eckart's tunnelling. That is in series with their meeting, as hard spheres 5 Å across, and with the products' parting, by detailed balance with such a meeting (or for a single product, with its falling apart at kT/h). They're forward rates, in the limit of high pressure, with any complex in a steady state. An error of 10 kJ/mol changes one eightfold at 300 °C. The shared entropies' error can be tenfold too, and isn't in the spread."}, "known_errors": ["Against measurements on small molecules, ωB97M-V missed three of our five marks. Its reaction enthalpies are off by 7 kJ/mol on average (8%) in 27 cases with no transition metal, which passed, and by 20 (24%) in 14 with one, which missed. Its 16 rates of abstraction are off threefold on average, which passed. Its 12 other rates are off twentyfold, and their changes between like cases by 106%, which missed. The worst are its only two of transition metals: Ti(NMe2)4 with NH3 is ten million times too slow, for no known reason, and Fe(CO)4 with H2, which changes spin, 20,000 times too fast. Its 20 activation energies are off by 7 kJ/mol (42%), which missed. In that order CCSD(T), which lacks that Ti case, is off by 6%, 16%, elevenfold, eightfold and 21%. Four more cases have no calculated rate. Nearly all the rates are of silanes and germanes, and none is of Mo, W, Ru, Rh or Ir, nor of an exchange between centres, a silylation, an addition to an oxo or a transfer of O.", "In 47 random cases with a rate, most of them small, a separate search from other random starts gave one over ten times higher in 1 (2%), by 300,000 times, and over ten times lower in 2.", "DFT refines only the potential's lowest saddle for a stage, unless that fails. "], "molecules": {"RhCl3": {"spin": "singlet", "other_spins_over_it_kJ_mol": {"triplet": {"ωB97M-V": 8.6, "PW6B95-D3(BJ)": -3.1, "PBE0-D3(BJ)": -10.5, "r²SCAN-D4": -22.6}, "quintet": {"ωB97M-V": 30.4, "PW6B95-D3(BJ)": 22.2, "PBE0-D3(BJ)": 11.1, "r²SCAN-D4": -10.9}}, "reacting_bonds": ["Rh–Cl 2.16 Å, order 1.09"], "charges_e": ["Rh +0.47"], "dipole_D": 2.44, "symmetry_number": 3}, "SiH3N(CH3)2": {"spin": "singlet", "reacting_bonds": ["Si–N 1.72 Å, order 1.11"], "charges_e": ["Si +0.34"], "dipole_D": 1.06, "symmetry_number": 1}, "Rh(N(CH3)2)Cl2": {"spin": "triplet", "other_spins_over_it_kJ_mol": {"singlet": {"ωB97M-V": 6.9, "PW6B95-D3(BJ)": -1.3, "PBE0-D3(BJ)": -1.5, "r²SCAN-D4": -4.3}}, "reacting_bonds": ["Rh–N 1.86 Å, order 1.03"], "charges_e": ["Rh +0.41"], "dipole_D": 4.47, "symmetry_number": 2}, "SiH3Cl": {"spin": "singlet", "reacting_bonds": ["Si–Cl 2.05 Å, order 1.13"], "charges_e": ["Si +0.34"], "dipole_D": 1.34, "symmetry_number": 3}}, "reaction_enthalpy_at_298_K_kJ_mol": {"ωB97M-V": -85.2, "PW6B95-D3(BJ)": -87.0, "PBE0-D3(BJ)": -96.2, "r²SCAN-D4": -105.9, "CCSD(T)": -61.5, "range": "44.4 kJ/mol, 51% of their mean size", "signs": "agree"}, "of_which_zero_point_kJ_mol": -2.7, "reaction_entropy_at_298_K_J_mol_K": 7.0, "ωB97M-V_reaction_free_energy_at_1_bar_kJ_mol": {"100 °C": -87.4, "200 °C": -87.6, "300 °C": -87.7, "400 °C": -87.8}, "rates": {"whole_spin": "singlet", "°C": [100, 200, 300, 400], "log10_rate_constant_cm3_per_molecule_and_s": {"ωB97M-V": [-9.5, -9.5, -9.4, -9.4], "PW6B95-D3(BJ)": [-9.5, -9.5, -9.4, -9.4], "PBE0-D3(BJ)": [-9.5, -9.5, -9.4, -9.4], "r²SCAN-D4": [-9.5, -9.5, -9.4, -9.4], "CCSD(T)": [-9.5, -9.5, -9.4, -9.4], "range": [0.0, 0.0, 0.0, 0.0]}, "ωB97M-V_log10_chance_per_collision": [0.0, 0.0, 0.0, 0.0], "ωB97M-V_limited_at_300_°C_by": "the reactants' meeting, so this is only a ceiling, and the need to line up can make the real rate far lower", "ωB97M-V_tunnelling_factor_at_the_highest_saddle": [1.0, 1.0, 1.0, 1.0]}, "doubts": ["Some of these results are doubtful; see the notes after them."], "notes_on_the_results": {"doubts": ["RhCl3 is lower as a triplet in PW6B95-D3(BJ) (3 kJ/mol) and PBE0-D3(BJ) (10 kJ/mol) and r²SCAN-D4 (23 kJ/mol), but every method's values are for the singlet.", "RhCl3 is lower as a quintet in r²SCAN-D4 (11 kJ/mol), but every method's values are for the singlet.", "Rh(N(CH3)2)Cl2 is lower as a singlet in r²SCAN-D4 (4 kJ/mol), but every method's values are for the triplet.", "In DFT the singlet path stops at an intermediate, and the rest of the way wasn't followed, so a higher saddle may have been missed.", "The rate is the singlet path's, which the products in their lowest spins can reach only by a change of spin. That crossing wasn't calculated, and can make it far slower, unless they can first form in that spin at little cost.", "Its highest saddle lies below the free reactants in electronic energy, where transition-state theory overstates the rate. No barrier was sought on the way into the complex before it."]}, "run_times": ["search over shapes, conformers and spins, with the learned potential OrbMol-v2, 4 runs (4 to 13 atoms): 12 to 76 s each on 4 vCPUs (AMD EPYC).", "ωB97X-D3(BJ) relaxations and vibrations, and single points in four functionals, in PySCF (4 atoms): 2,170 s on 16 vCPUs (AMD EPYC).", "ωB97X-D3(BJ) relaxations and vibrations, and single points in four functionals, in PySCF, 2 runs (5 to 13 atoms): 37 to 245 s each on 4 vCPUs (AMD EPYC).", "ωB97X-D3(BJ) relaxations and vibrations, and single points in four functionals, in PySCF (12 atoms): 1,814 s on 8 vCPUs (AMD EPYC).", "search for a reaction's path, with the learned potential OrbMol-v2, 3 runs (17 atoms): 551 to 826 s each on 16 vCPUs (AMD EPYC).", "ωB97X-D3(BJ) saddle search and vibrations, and single points in four functionals, in PySCF, 2 runs (17 atoms): 4,191 to 4,395 s each on 8 vCPUs (AMD EPYC).", "ωB97X-D3(BJ) relaxation of a complex, its vibrations, and single points in four functionals, in PySCF (17 atoms): 2,673 s on 8 vCPUs (AMD EPYC).", "CCSD(T) in a triple-zeta basis, and MP2 in that and a quadruple-zeta one, in PySCF, 2 runs (12 to 17 atoms): 4,730 to 13,880 s each on 32 vCPUs (AMD EPYC).", "CCSD(T) in a triple-zeta basis, and MP2 in that and a quadruple-zeta one, in PySCF, 2 runs (4 to 13 atoms): 349 to 411 s each on 8 vCPUs (AMD EPYC).", "CCSD(T) in a triple-zeta basis, and MP2 in that and a quadruple-zeta one, in PySCF (5 atoms): 24 s on 4 vCPUs (AMD EPYC)."]}